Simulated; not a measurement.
{"series": "The (112) films of NbAs (TaAs type) whose faces are the two unlike sides of one cut, with the upper ending in Nb, with H on the upper face", "what_changes": "the thickness", "about": "These values are gathered from the members' own records, and the series may have further members that aren't given here. A pair of members is compared in the methods that have both. The methods disagree on it if two put it in opposite orders, each by more than any stated margin, and it's otherwise too close to tell if one is within that margin. Signs are counted likewise. A percentage is null where the mean size is within the margin. Agreement between methods doesn't show that they're right.", "quantities": [{"quantity": "the ballistic conductance per area along [1-10], in 1/(fΩ m²)", "methods_and_checks": [{"for": ["0.68 nm, of Nb6As6H"], "about": "Plane-wave DFT in VASP, for perfect, free-standing cuts through the crystal, relaxed in r²SCAN, and scaled to each other method's lattice. The cover has one atom in each repeat of the bare film, or 3.2 per nm². It's perfectly ordered, so it changes the bands but scatters nothing. Its atoms lie 4.9 Å apart, in rows that are 6.4 Å apart and run at 0° to [1-10] and 90° to [11-1]. Sizes are nominal. The ballistic conductance counts the open channels at 300 K, and isn't a resistivity. It hasn't been checked against measurements."}, {"for": ["1.13 nm, of Nb10As10H"], "about": "Plane-wave DFT in VASP, for perfect, free-standing cuts through the crystal, relaxed in r²SCAN, and scaled to each other method's lattice. The cover has one atom in each repeat of the bare film, or 3.2 per nm². It's perfectly ordered, so it changes the bands but scatters nothing. Its atoms lie 4.9 Å apart, in rows that are 6.4 Å apart and run at 0° to [1-10] and 90° to [11-1]. PBEsol+SOC has spin–orbit coupling. Sizes are nominal. The ballistic conductance counts the open channels at 300 K, and isn't a resistivity. It hasn't been checked against measurements."}], "members": [{"member": "0.68 nm, of Nb6As6H", "note": "It has moments in r²SCAN, unlike the bulk in these runs. r²SCAN tends to overestimate a metal's moments, so they may be too large or spurious. The methods differ by over half on the largest moment, which is part of their spread. In r²SCAN it has a gap, so only thermal carriers conduct, and their number is very unsure, as these functionals usually underestimate gaps. The work function is then counted from within that gap. In RPBE the conductance changes by over half within 0.1 eV of the chemical potential, so a small error in the levels would move it much.", "r²SCAN": 0.0183, "PBEsol": 0.361, "RPBE": 0.11}, {"member": "1.13 nm, of Nb10As10H", "note": "It has moments in r²SCAN, unlike the bulk in these runs. r²SCAN tends to overestimate a metal's moments, so they may be too large or spurious. The methods differ by over half on the largest moment, which is part of their spread. In r²SCAN the conductance changes by over half within 0.1 eV of the chemical potential, so a small error in the levels would move it much. In RPBE a start from larger moments didn't settle or gave no result.", "r²SCAN": 0.0489, "PBEsol": 0.199, "RPBE": 0.145, "PBEsol+SOC": 0.197}], "agreement": {"margin": 0.002, "all methods": {"on_each_member's_sign": {"agree": 2, "disagree": 0}, "on_each_pair's_order": {"agree": 0, "disagree": 1}}, "PBEsol against r²SCAN": {"on_each_member's_sign": {"agree": 2, "disagree": 0}, "on_each_pair's_order": {"agree": 0, "disagree": 1}, "mean_difference": 0.246, "mean_absolute_difference_as_percent_of_the_mean_size": 733.3, "mean_absolute_difference_in_changes_between_members_as_percent_of_their_mean_size": 629.4}, "RPBE against r²SCAN": {"on_each_member's_sign": {"agree": 2, "disagree": 0}, "on_each_pair's_order": {"agree": 1, "disagree": 0}, "mean_difference": 0.0939, "mean_absolute_difference_as_percent_of_the_mean_size": 279.5, "mean_absolute_difference_in_changes_between_members_as_percent_of_their_mean_size": 14.4}}}, {"quantity": "the ballistic conductance per area along [11-1], in 1/(fΩ m²)", "methods_and_checks": [{"for": ["0.68 nm, of Nb6As6H"], "about": "Plane-wave DFT in VASP, for perfect, free-standing cuts through the crystal, relaxed in r²SCAN, and scaled to each other method's lattice. The cover has one atom in each repeat of the bare film, or 3.2 per nm². It's perfectly ordered, so it changes the bands but scatters nothing. Its atoms lie 4.9 Å apart, in rows that are 6.4 Å apart and run at 0° to [1-10] and 90° to [11-1]. Sizes are nominal. The ballistic conductance counts the open channels at 300 K, and isn't a resistivity. It hasn't been checked against measurements."}, {"for": ["1.13 nm, of Nb10As10H"], "about": "Plane-wave DFT in VASP, for perfect, free-standing cuts through the crystal, relaxed in r²SCAN, and scaled to each other method's lattice. The cover has one atom in each repeat of the bare film, or 3.2 per nm². It's perfectly ordered, so it changes the bands but scatters nothing. Its atoms lie 4.9 Å apart, in rows that are 6.4 Å apart and run at 0° to [1-10] and 90° to [11-1]. PBEsol+SOC has spin–orbit coupling. Sizes are nominal. The ballistic conductance counts the open channels at 300 K, and isn't a resistivity. It hasn't been checked against measurements."}], "members": [{"member": "0.68 nm, of Nb6As6H", "note": "It has moments in r²SCAN, unlike the bulk in these runs. r²SCAN tends to overestimate a metal's moments, so they may be too large or spurious. The methods differ by over half on the largest moment, which is part of their spread. In r²SCAN it has a gap, so only thermal carriers conduct, and their number is very unsure, as these functionals usually underestimate gaps. The work function is then counted from within that gap. In RPBE the conductance changes by over half within 0.1 eV of the chemical potential, so a small error in the levels would move it much.", "r²SCAN": 0.0224, "PBEsol": 0.35, "RPBE": 0.103}, {"member": "1.13 nm, of Nb10As10H", "note": "It has moments in r²SCAN, unlike the bulk in these runs. r²SCAN tends to overestimate a metal's moments, so they may be too large or spurious. The methods differ by over half on the largest moment, which is part of their spread. In r²SCAN the conductance changes by over half within 0.1 eV of the chemical potential, so a small error in the levels would move it much. In RPBE a start from larger moments didn't settle or gave no result.", "r²SCAN": 0.0635, "PBEsol": 0.195, "RPBE": 0.194, "PBEsol+SOC": 0.188}], "agreement": {"margin": 0.0009, "all methods": {"on_each_member's_sign": {"agree": 2, "disagree": 0}, "on_each_pair's_order": {"agree": 0, "disagree": 1}}, "PBEsol against r²SCAN": {"on_each_member's_sign": {"agree": 2, "disagree": 0}, "on_each_pair's_order": {"agree": 0, "disagree": 1}, "mean_difference": 0.23, "mean_absolute_difference_as_percent_of_the_mean_size": 534.5, "mean_absolute_difference_in_changes_between_members_as_percent_of_their_mean_size": 477.1}, "RPBE against r²SCAN": {"on_each_member's_sign": {"agree": 2, "disagree": 0}, "on_each_pair's_order": {"agree": 1, "disagree": 0}, "mean_difference": 0.106, "mean_absolute_difference_as_percent_of_the_mean_size": 245.8, "mean_absolute_difference_in_changes_between_members_as_percent_of_their_mean_size": 121.4}}}, {"quantity": "the adsorption energy over half a molecule, in eV", "methods_and_checks": [{"for": ["0.68 nm, of Nb6As6H"], "about": "Plane-wave DFT in VASP, for perfect, free-standing cuts through the crystal, relaxed in r²SCAN, and scaled to each other method's lattice. The cover has one atom in each repeat of the bare film, or 3.2 per nm². It's perfectly ordered, so it changes the bands but scatters nothing. Its atoms lie 4.9 Å apart, in rows that are 6.4 Å apart and run at 0° to [1-10] and 90° to [11-1]. Sizes are nominal. The ballistic conductance counts the open channels at 300 K, and isn't a resistivity. It hasn't been checked against measurements."}, {"for": ["1.13 nm, of Nb10As10H"], "about": "Plane-wave DFT in VASP, for perfect, free-standing cuts through the crystal, relaxed in r²SCAN, and scaled to each other method's lattice. The cover has one atom in each repeat of the bare film, or 3.2 per nm². It's perfectly ordered, so it changes the bands but scatters nothing. Its atoms lie 4.9 Å apart, in rows that are 6.4 Å apart and run at 0° to [1-10] and 90° to [11-1]. PBEsol+SOC has spin–orbit coupling. Sizes are nominal. The ballistic conductance counts the open channels at 300 K, and isn't a resistivity. It hasn't been checked against measurements."}], "members": [{"member": "0.68 nm, of Nb6As6H", "note": "It has moments in r²SCAN, unlike the bulk in these runs. r²SCAN tends to overestimate a metal's moments, so they may be too large or spurious. The methods differ by over half on the largest moment, which is part of their spread. In r²SCAN it has a gap, so only thermal carriers conduct, and their number is very unsure, as these functionals usually underestimate gaps. The work function is then counted from within that gap. In RPBE the conductance changes by over half within 0.1 eV of the chemical potential, so a small error in the levels would move it much.", "r²SCAN": -0.86, "PBEsol": -1.07, "RPBE": -0.74}, {"member": "1.13 nm, of Nb10As10H", "note": "It has moments in r²SCAN, unlike the bulk in these runs. r²SCAN tends to overestimate a metal's moments, so they may be too large or spurious. The methods differ by over half on the largest moment, which is part of their spread. In r²SCAN the conductance changes by over half within 0.1 eV of the chemical potential, so a small error in the levels would move it much. In RPBE a start from larger moments didn't settle or gave no result.", "r²SCAN": -0.87, "PBEsol": -1.04, "RPBE": -0.75}], "agreement": {"margin": 0.03, "all methods": {"on_each_member's_sign": {"agree": 2, "disagree": 0}, "on_each_pair's_order": {"agree": 0, "disagree": 0, "too_close_to_tell": 1}}, "PBEsol against r²SCAN": {"on_each_member's_sign": {"agree": 2, "disagree": 0}, "on_each_pair's_order": {"agree": 0, "disagree": 0, "too_close_to_tell": 1}, "mean_difference": -0.19, "mean_absolute_difference_as_percent_of_the_mean_size": 22.0, "mean_absolute_difference_in_changes_between_members_as_percent_of_their_mean_size": null}, "RPBE against r²SCAN": {"on_each_member's_sign": {"agree": 2, "disagree": 0}, "on_each_pair's_order": {"agree": 0, "disagree": 0, "too_close_to_tell": 1}, "mean_difference": 0.12, "mean_absolute_difference_as_percent_of_the_mean_size": 13.9, "mean_absolute_difference_in_changes_between_members_as_percent_of_their_mean_size": null}}}]}